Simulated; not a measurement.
{"title": "As (adatom) + Si (top layer) → As (top layer) + Si (adatom), on Si(001)-2×1", "sort": "incorporation of an adatom", "process": "epitaxy on Si from the vapour, or its doping, pretreatment or contamination", "equation": "As (adatom) + Si (top layer) → As (top layer) + Si (adatom)", "surface": "Si(001)-2×1: rows of dimers, eight to a cell. It is clean.", "series": [{"series": "incorporation of an adatom, as the dopant changes (crystal: Si; face: (001)-2×1; cover: none)", "what_changes": "the dopant", "here": "As"}, {"series": "incorporation of an adatom, as the crystal changes (dopant: As; face: (001)-2×1; cover: none)", "what_changes": "the crystal", "here": "Si"}, {"series": "incorporation of an adatom, as the strain changes (dopant: As; crystal: Si; face: (001)-2×1; cover: none)", "what_changes": "the strain", "here": "none"}, {"series": "incorporation of an adatom, as the top layers change (dopant: As; crystal: Si; face: (001)-2×1; cover: none)", "what_changes": "the top layers", "here": "the crystal's own"}], "method": {"slab": "The slab has 7 atomic layers, and was built at the bulk's r²SCAN+rVV10 lattice constants. Its lowest two layers are held, as is the underside's ending of H. The top's reconstruction and cover were chosen, and weren't tested against others. For this record DFT relaxed all but the 64 held atoms of the slab's 145 (Si₁₁₂AsH₃₂), in a periodic cell of 15.37 by 15.37 Å at 90° (2.36 nm²) that is 22.5 Å high.", "dft": "Plane-wave PAW DFT in our DFT code, with a cutoff of 510 eV (around which the plane waves fade out), the single k-point (0.25, 0.25), Gaussian smearing of 0.02 eV and a dipole correction. Structures were converged on r²SCAN+rVV10's own forces, to 0.03 eV/Å unless a doubt says otherwise, by our optimiser, in which a learned potential only chooses the next point. Each energy is then a single point with a search for lower electronic states, magnetic ones included. The values in HSE06-D3(BJ), rev-vdW-DF2 and RPBE are such single points on r²SCAN+rVV10's structures, and not those methods' own minima or saddles. RPBE has no dispersion term, so can put a state that dispersion binds, as it does a large adsorbed molecule, far too high.", "search": "Where a state's sites or forms were searched, that was done with the potential PET-MAD (PET-MAD-S 1.6, learned from r²SCAN without spin), with D3(BJ) added. DFT relaxed the lowest few, and its lowest is given, passing over any that were seen to have split or swapped atoms. A lower form may exist.", "warnings": "The optimiser's points go through the program's interface for dynamics, which can warn of a trajectory's energy whenever the search jumps to an unrelated structure. A real change of electronic state at a given structure shows against its single point, and is then listed as a doubt."}, "known_errors": ["This sort of energy hasn't been checked against measurements.", "On our structures, mostly of non-metals, VASP's single points repeated 133 of r²SCAN+rVV10's barriers to 0.008 eV on average (1% of their mean size), and 159 reaction energies to 0.012 eV (1%). A finer k-mesh moved such values by under 0.01 eV on average (under 1%), and by 0.17 eV at most.", "Energies are electronic ones, extrapolated to no smearing, with no zero-point, thermal or entropy terms and no spin–orbit coupling. They hold for this slab and coverage, and the slab's size wasn't varied for this case."], "values": [{"quantity": "incorporation energy", "definition": "The change in energy as an adatom of As and one Si atom of the top layer swap roles, which is negative where that is favoured. Each adatom is in the lowest place that was found near the site. No path between the two was calculated.", "eV": {"r²SCAN+rVV10": -0.4, "HSE06-D3(BJ)": -0.37, "rev-vdW-DF2": -0.35, "RPBE": -0.32}, "agreement": "The slab's 3 methods with dispersion agree on the sign, and span 0.05 eV, or 13% of r²SCAN+rVV10's value. RPBE, without dispersion, has the same sign as r²SCAN+rVV10."}], "notes": ["HSE06-D3(BJ)'s values are less sure, since the program warned of the state “As as an adatom” and the state “As in the top layer, and the Si atom that it displaced as an adatom nearby” (dispersion reference change)."], "states": {"about": "All of these are r²SCAN+rVV10's, unless a key names another method. An atom's number is its place in the cell, and a bonded neighbour is any atom within about 1.3 times the sum of the covalent radii, which at a saddle can be a mere contact. Bader's charges are left out where their basins were doubtful, and on a slab with covalent bonds between like atoms, where their signs can mislead. Löwdin's are on another scale, and are too positive by the electrons that their orbitals miss, as their mean shows. Atoms' moments are Hirshfeld's. A slab's gap and edges are those of the whole thin slab at its k-points, surface states and underside included, so they aren't the material's own. Those points omit Γ, so they can overstate even the slab's gap, and serve only to compare states. The dipole is the whole cell's, and is positive where its positive end is on top.", "each": [{"state": "As as an adatom", "formula": "Si₁₁₂AsH₃₂", "forms_relaxed_by_dft": 6, "bonded_neighbours_Å": {"As145": "Si14 2.39, Si26 2.39, Si10 2.41", "Si11": "Si12 2.35, Si23 2.38, Si27 2.39"}, "loewdin_charges_e": {"As145": -0.03, "Si11": -0.12, "mean of all atoms": 0.04}, "moments_muB": {"cell": 1.0, "Si13": 0.54}, "gap_eV": {"r²SCAN+rVV10": 0.51, "HSE06-D3(BJ)": 0.86}, "band_edges_from_the_vacuum_eV": {"r²SCAN+rVV10": {"highest_filled": -5.2, "lowest_empty": -4.69}, "HSE06-D3(BJ)": {"highest_filled": -5.34, "lowest_empty": -4.48}}, "dipole_e_Å": -0.28, "positions_Å": "Si10 2.79 7.81 14.84; Si11 8.29 7.69 15.27; Si12 10.52 7.68 14.53; Si14 2.92 11.39 14.85; Si23 7.78 5.88 13.80; Si26 3.83 9.60 13.51; Si27 7.78 9.50 13.79; As145 4.07 9.57 15.89"}, {"state": "As in the top layer, and the Si atom that it displaced as an adatom nearby", "formula": "Si₁₁₂AsH₃₂", "forms_relaxed_by_dft": 8, "bonded_neighbours_Å": {"Si145": "Si12 2.35, Si16 2.37, Si28 2.41", "As11": "Si27 2.40, Si23 2.41, Si12 2.44"}, "loewdin_charges_e": {"Si145": -0.01, "As11": -0.11, "mean of all atoms": 0.04}, "moments_muB": {"cell": 1.0, "Si15": 0.57}, "gap_eV": {"r²SCAN+rVV10": 0.63, "HSE06-D3(BJ)": 1.0}, "band_edges_from_the_vacuum_eV": {"r²SCAN+rVV10": {"highest_filled": -5.3, "lowest_empty": -4.67}, "HSE06-D3(BJ)": {"highest_filled": -5.46, "lowest_empty": -4.46}}, "dipole_e_Å": -0.28, "positions_Å": "As11 8.19 7.68 15.20; Si12 10.61 7.87 15.00; Si16 10.76 11.39 15.01; Si23 7.81 5.76 13.79; Si27 7.75 9.53 13.74; Si28 11.50 9.62 13.55; Si145 11.96 9.55 15.91"}]}, "run_times": ["relaxations with the learned potential PET-MAD and D3(BJ), 2 runs (145 atoms): 428 to 620 s each on 8 vCPUs (AMD EPYC).", "r²SCAN+rVV10 relaxation in our DFT code, with the learned potential PET-MAD choosing the steps, 14 runs (145 atoms): 197 to 1,792 s each on 16 vCPUs (AMD EPYC).", "r²SCAN+rVV10 single point in our DFT code, with a search for lower electronic states, 14 runs (145 atoms): 100 to 300 s each on 16 vCPUs (AMD EPYC).", "rev-vdW-DF2 single point in our DFT code, with a search for lower electronic states, 2 runs (145 atoms): 74 to 82 s each on 16 vCPUs (AMD EPYC).", "RPBE single point in our DFT code, with a search for lower electronic states, 2 runs (145 atoms): 62 to 65 s each on 16 vCPUs (AMD EPYC).", "HSE06-D3(BJ) single point in our DFT code, with a search for lower electronic states, 2 runs (145 atoms): 20 to 23 s each on one H200."]}